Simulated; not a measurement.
{"film": "amorphous In–Ga–Zn oxide (In:Ga:Zn = 1:2:1)", "defect": "one F in place of an O", "series": "F atoms in place of O in amorphous In–Ga–Zn oxide (In:Ga:Zn = 1:2:1), from site to site", "method": "Plane-wave PAW DFT in our DFT code, at the one k-point (¼, ¼, ¼) and at the film's own fixed lattice. r²SCAN found the structures, with the middle of a smooth cutoff at 330 eV in the searches and then at 540 eV. HSE06, DD-PBE0 and HISS are single points at those structures, at 510 eV. DD-PBE0 has 1/ε∞ = 0.287 of exact exchange, by the film's calculated ε∞, and HISS is a double range-separated hybrid. An even number of electrons was relaxed without spin, and then tested for a lower magnetic state in r²SCAN, but not in the hybrids. \"HSE06, relaxed\" is no single point, but has each structure converged again in HSE06. At each charge DFT relaxed starting structures about the site. Where a first round of those gave a form of the wanted sort, with an even number of electrons, a learned potential proposed more. The lowest form of that sort was taken, which needn't be the lowest in the cell. Where hops were searched, it then settled, step by step, into any lower minimum that it reaches with its charge kept, either over less than 0.2 eV or, if that minimum is no hop away, by a way no higher than its lowest hop. The film wasn't annealed about it. At +1 it's the ion F⁻ at the chosen O's site, or within 2.5 Å of it. At −1, r²SCAN searched for a form that traps two further electrons on metals, of which one lies within 4.2 Å of that site or of the ion. Where there is none, or the level (+1/−1) lies over the conduction edge, it's a shallow donor as far as this search shows, and any such trap is at most metastable. Its starts had the ion at or beside its site, so that form and level are for an ion that has had no time to diffuse away. Parting into a neutral vacancy and a distant ion is often lower, and is estimated apart, where both were calculated. That adds the vacancy's formation energy to that of the added ion that is its cell's lowest in r²SCAN, with no interaction or barrier. Charge 0 wasn't searched, since all three traps of one electron that we tested gave it to the band in a larger cell. A hop moves the defect by over 1.5 Å, or changes which anions are bonded to each other. It keeps its charge all the way, and in r²SCAN has a barrier back of at least 0.15 eV. Ways on which the charge leaves for a band weren't aimed at, and don't count. A move of under 2.5 Å counts only if the ion both loses a metal and gains one. Changing places with an O was hardly searched. A hop may only cross the void that it's in, and leaving that can take several times as much, so the lowest doesn't show how mobile it is. Its hops were aimed at places between the film's atoms. Most leave its own site vacant, though an O may move in. Those by way of a second vacancy, which may be far lower, weren't searched. A hop's barrier is r²SCAN's highest saddle over the start, with no zero-point energy or correction for images. Where it has several, those within 0.1 eV of that one were tested too, and some lower ones, as where its prefactor is large. Its rate adds the waiting time over any of them that lengthens the wait by a quarter or more in some method. An untested one may still be the slowest. A rate is along that one way, and counts no time in any minimum but the start. A hop's end may fall further. A single hop may be undone, so these aren't the activation energies of diffusion. Climbing-image nudged elastic bands (NEBs) ran towards the likeliest neighbouring minima. A saddle was sought at each hump, and any that converged was relaxed down both sides, until saddles, or NEBs with no hump, joined the two ends, or a few rounds had run. The lowest hops found are given, with each sort of end in turn. Rates are from harmonic transition-state theory with quantum modes and no thermal expansion, times Skodje and Truhlar's tunnelling factor for a parabolic barrier. A prefactor is one saddle's rate divided by exp(−barrier/kT), so it includes the zero-point energy, which the barrier leaves out. Every method's rate has r²SCAN's prefactor, in which any other mode within 15 cm⁻¹ of zero counts as 15. The modes are the whole cell's, at the lower cutoff. Structures and charges are r²SCAN's. A way that was still unjoined after a few rounds of NEBs was dropped, unless those put it under every joined hop, in which case more were run. In, Ga and Zn count as bonded to O, F or N within 2.65, 2.35 and 2.5 Å, and to Cl within 0.35 more. Two anions are bonded within 2.1 Å, or 2.3 with Cl. A metal's count of O leaves out an added O₂. Its bond to O is broken or made if it passes that length by 0.15 Å on both sides.", "film's_making": "The film is modelled by 8 cubic, periodic and stoichiometric cells of 171 atoms, with no surface and no hydrogen of their own. A learned potential cooled each from a melt, at 10 K/ps from 1,900 to 700 K, at no pressure. r²SCAN relaxed the cells to zero pressure, though a cube keeps a shear stress of about 1 GPa, and aged them: it put a vacancy (neutral, and +2) or a proton at each O, or a hydride beside each metal atom, relaxed, undid that and relaxed again, and kept any form that was over 0.04 eV lower with no O–O or metal–metal bond. A wider search can still find lower ones. A sputtered or ALD film isn't made so, and its structure may differ.", "known_errors": "At 14 sites of seven such defects in two compositions, r²SCAN's search was repeated with about twice the starts and paths. Two, of F and Cl in an O's place, found lower starts and hadn't ended. Of the others' 14 lowest barriers, eight stayed within 0.05 eV, and six fell, by 3 to 23%, so a lower hop is often missed. Converged again in cells four times as large, in r²SCAN at the lower cutoff, 13 barriers moved by 0.06 eV (root mean square; 4% of their mean), and one of them by about 20%. Another, which moves 26 atoms, didn't converge there. At the same structures, 94 r²SCAN barriers, none of them O₂'s, differed in VASP by 0.05 eV (root mean square; 4% of their mean), and the oxide ion's by 9%. Against the RPA at the same structures, 131 barriers of F, Cl, N₂ and the oxide ion differed by 8% in r²SCAN, 4% in HSE06, 5% in DD-PBE0 and 14% in HISS (root mean squares, over their mean of 1.3 eV). These defects' prefactors weren't tested, and nor was the harmonic approximation.", "lab_check": "We know of no measured barrier or rate that is surely this defect's, so these values are unchecked.", "cell": {"atoms": "In18 Ga36 Zn18 O99", "side_Å": 12.86, "film's_density_g/cm³": 5.66}, "site": "cell 1, site 136 (Ga3), an O that was chosen at random, apart from its cell's others", "charges": [{"charge": "+1", "start": {"it_is": "a fluoride ion", "its_anions": [{"atom": "F", "its_metals_(and_how_many_O_each_has)": "Ga at 1.92 Å (4 O), Zn at 2.43 Å (4 O)", "Bader_charge_e": -0.81}]}, "search": "18 relaxations at neighbouring places, 12 NEBs and 10 saddles, some of which may be the same", "hops": [{"hop": "F moves to another place", "its_move_Å": 3.7, "its_metals": {"kept": "none", "lost": "GaZn", "gained": "InGaZn"}, "from_its_site_at_the_start_and_the_end_Å": [0.2, 3.6], "an_O_ends_within_1_Å_of_where_it_was": false, "saddles_on_the_way": 1, "film's_change": {"furthest_move": "F by 3.70 Å", "move_over_0.5_Å": "1 F and 1 O", "bonds_broken": "1 In–O and 1 Zn–O", "bonds_made": "1 In–O, 1 Ga–O and 1 Zn–O"}, "saddle": {"its_unstable_mode_moves_most": "F", "its_anions": [{"atom": "F", "its_metals_(and_how_many_O_each_has)": "In at 2.14 Å (6 O)", "Bader_charge_e": -0.82}], "atoms_within_3.5_Å_of_the_moving_F_xyz": "F 0.00 0.00 0.00; In -1.53 -0.93 -1.17; O -0.13 -0.04 -2.52; O 0.03 0.47 2.49; Ga -1.12 -0.94 2.18; Ga 1.70 -0.55 1.97; O -2.41 -0.89 0.84; Ga 1.40 0.81 -2.18; O 2.52 1.13 -0.76; O 2.26 -1.80 0.66; Zn -0.70 2.13 1.96; O 0.37 -2.00 2.38; O -0.51 -2.82 -1.35; O -2.18 2.30 0.68; O -2.94 0.83 -1.18; Ga 2.21 2.40 0.63; Zn 1.19 -3.08 -0.46; Ga -1.95 2.43 -1.23; O 2.81 0.96 1.85", "imaginary_wavenumber_cm⁻¹": 97}, "end": {"it_is": "a fluoride ion", "its_anions": [{"atom": "F", "its_metals_(and_how_many_O_each_has)": "Ga at 2.05 Å (4 O), Zn at 2.07 Å (4 O), In at 2.17 Å (6 O)", "Bader_charge_e": -0.8}]}, "end_over_the_start_eV": {"r²SCAN": 1.42, "HSE06": 1.51, "DD-PBE0": 1.53, "HISS": 1.61, "HSE06, relaxed": 1.51}, "barrier_eV": {"r²SCAN": 1.91, "HSE06": 2.01, "DD-PBE0": 2.04, "HISS": 2.12, "HSE06, relaxed": 2.01}, "barrier's_range_across_methods": {"eV": 0.21, "percent_of_their_mean": 10}, "zero-point_change_eV": -0.02, "rates": {"100 °C": {"prefactor_THz": 30.0, "log10_of_the_rate_per_second": {"r²SCAN": -12.4, "HSE06": -13.7, "DD-PBE0": -14.1, "HISS": -15.2, "HSE06, relaxed": -13.7}, "range_in_decades": 2.8}, "250 °C": {"prefactor_THz": 30.0, "log10_of_the_rate_per_second": {"r²SCAN": -5.0, "HSE06": -5.9, "DD-PBE0": -6.2, "HISS": -7.0, "HSE06, relaxed": -5.9}, "range_in_decades": 2.0}, "400 °C": {"prefactor_THz": 30.0, "log10_of_the_rate_per_second": {"r²SCAN": -0.9, "HSE06": -1.6, "DD-PBE0": -1.8, "HISS": -2.4, "HSE06, relaxed": -1.6}, "range_in_decades": 1.6}}}], "barriers_of_the_other_hops_that_were_found,_in_r²SCAN_at_the_lower_cutoff_eV": [2.08, 2.75, 2.93, 2.99, 3.08], "notes": ["r²SCAN's search also met a minimum 0.36 eV under the start, with the defect 2.9 Å away and 5 of the atoms moved by over 0.5 Å."]}], "note_on_the_runs": "A run of rough relaxations has up to four, with the time of all and the steps of the longest.", "run_times": ["rough r²SCAN relaxations of a search, in our DFT code, 5 runs (171 atoms): 617 to 1,276 s each on 4 vCPUs (AMD EPYC, Intel Xeon).", "rough r²SCAN bands, with their saddles and descents, in our DFT code, 12 runs (171 atoms): 396 to 8,037 s each on 4 vCPUs (AMD EPYC, Intel Xeon).", "r²SCAN saddle search and single point, in our DFT code (171 atoms): 238 s on 8 vCPUs (AMD EPYC).", "single points in HSE06, DD-PBE0, HISS, with the search for lower states, in our DFT code, 2 runs (171 atoms): 48 to 67 s each on one H100.", "HSE06 saddle search and single point, in our DFT code (171 atoms): 28 s on one H100.", "r²SCAN relaxation and single point, in our DFT code (171 atoms): 254 s on 8 vCPUs (AMD EPYC).", "HSE06 relaxation and single point, in our DFT code (171 atoms): 40 s on one H100.", "the whole cell's rough r²SCAN force constants, by finite differences, in our DFT code, 2 runs (171 atoms): 219 to 227 s each on one H100."]}